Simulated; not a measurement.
{"material": "P2₁3 PdGa(110) on R3m GeTe(11-20)", "family": "metals on semiconductors and insulators", "design": {"substrate": "GeTe", "film": "PdGa", "fit": 1}, "method": "One abrupt interface between two stoichiometric slabs in vacuum, at 0 K, with the film strained to the substrate. Indices are on the axes of each space group's standard setting. Each crystal was relaxed beforehand in r²SCAN+rVV10 in VASP. The learned potential PET-MAD ranked its faces and endings, and with D3 chose the arrangement, and but for magnetic metals and some other magnets set the film's thinning and inner displacements and each slab's far face, which DFT holds as they are. r²SCAN+rVV10 in our DFT code (PAW, 480 eV, dipole correction) relaxed up to 6 Å on each side of the interface, and the same atoms of each slab alone, for up to three pairs of endings. The values are those of the pair with the highest work of separation less the cost of its two cuts, which is the potential's less what the bare slabs gain in DFT. Band edges are those of the unstrained bulk crystals in HSE06, plus any spin–orbit shift, lined up by the atoms' potentials in each slab's middle, and followed to the interface along any field there. The spin–orbit shifts of GeTe are HSE06's own, on that build. They're how far the whole zone's edges move, against the mean potential, when the coupling is turned on.", "check_against_measurements": {"summary": "The barriers were compared with published measurements on 249 pairs, whatever face was measured and with a pair's two barriers related by its measured gap, and were 0.45 eV off for electrons and 0.53 for holes (root mean square), with the largest misses on wide gaps. Their differences between two substrates under one metal beat predicting none, though for electrons only narrowly without the gaps of over 5 eV, but those between two metals on one substrate didn't: they were 0.44 eV off against 0.38, though 70% of those measured at 0.2 eV or more had the right sign. The works were compared with those of 62 pairs, mostly from liquid drops on ceramics or glass and then raised by 28% (the median by which the solid metals' calculated surface energies exceed their liquids' measured surface tensions), and were 0.76 J/m² too high on average, most of all on nitrides, SiC and diamond, and their differences were worse than predicting none (1.04 against 0.54 J/m²). The dipole is unchecked. Where two metals' barriers were calculated to differ by 0.65 eV or more, the measured difference was typically a third of that, so a ranking of metals is the calculation's, and may not hold in real contacts. The 25 electron barriers that were calculated at 0.6 eV or less, with 1.5 eV or more for holes, were 0.5 eV too low on average. About a fifth of the library was added after this comparison: most of its magnets, ordered alloys and semimetals, every crystal of over 24 atoms, and those with Pr, Nd or a noble gas. Eleven electron barriers with those metals, seven of them Cr's, were then 0.77 eV off, or 0.43 without Cr on BN, which was 2.2 eV too low. Three more were stopped unfinished.", "properties": {"electron barrier": {"bar": "missed, with an error in a change of substrate of 0.63 eV, against a bar of 0.40 and 1.31 for predicting no change", "least_change_taken_as_resolved": "0.65 eV"}, "hole barrier": {"bar": "missed, with an error in a change of substrate of 0.80 eV, against a bar of 0.40 and 1.71 for predicting no change", "least_change_taken_as_resolved": "0.8 eV"}}, "failed": {"a barrier's change between two metals on one substrate": "an error of 0.44 eV, against a bar of 0.40 and 0.38 for predicting no change", "work of separation": "an error in a change of 1.04 J/m², against a bar of 0.45 and 0.54 for predicting no change"}}, "known_limit": "Against measurements of liquid metals on crystals with a gap, this method's works of separation did worse than predicting no change. They are those of ideal, clean faces, and can be many times the measured ones, above all on diamond, SiC and nitrides. Our DFT code often warns that a k-mesh, which is shifted off Γ, lacks the crystal's symmetry. For 107 bulk crystals with that warning, the HSE06 gaps were within 0.1 eV of VASP's. Its effect on the slabs is untested.", "warnings": ["Nothing tests how far the two crystals would react in time, or whether this interface could be grown. Other faces, endings or oxygen contents can give very different values."], "caution": "Some of these results are doubtful; see the notes after them.", "substrate": {"formula": "GeTe", "space_group": "R3m", "lattice_lengths_A": [4.177, 4.177, 10.751], "face": "(11-20)", "cells_in_the_ending": 1, "outer_planes_before_relaxing": "GeTe, GeTe at 2.1 Å", "on_the_relaxed_bare_face": "each element's outermost atom lies at a depth of 0.0 Å for Te and 0.2 Å for Ge", "hse06_gap_eV": 0.6, "r2scan_rvv10_gap_without_spin_orbit_coupling_eV": 0.55, "spin_orbit_coupling_included": true, "bare_ionisation_energy_eV": 4.68, "bare_electron_affinity_eV": 4.08}, "film": {"formula": "PdGa", "space_group": "P2_13", "lattice_lengths_A": [4.889, 4.889, 4.889], "face": "(110)", "cells_in_the_ending": 1, "outer_planes_before_relaxing": "PdGa, Pd₂ at 0.9 Å, PdGa at 1.7 Å, Ga at 2.4 Å", "on_the_relaxed_bare_face": "each element's outermost atom lies at a depth of 0.0 Å for Ga and 0.1 Å for Pd", "note": "The lattice lengths are the unstrained crystal's, and the bare levels the strained film's.", "bare_work_function_eV": 4.6}, "fit": "3 cells of PdGa(110) on 4 of GeTe(11-20), with [1-11] along [1-10-1], in 103.7 Å² and 184 atoms; the film is strained by +3.7% and −1.4% in the plane and −0.9% along its normal", "values": {"electron_barrier_eV": 0.79, "hole_barrier_eV": -0.19, "work_of_separation_J_per_m2": 1.56, "shortest_distance_across_A": 2.45, "interface_dipole_eV": -0.27}, "standard_errors": {"electron_barrier_eV": 0.2, "hole_barrier_eV": 0.2, "interface_dipole_eV": 0.2}, "definitions": {"electron_barrier_eV": "The substrate's conduction edge less the Fermi level.", "hole_barrier_eV": "The Fermi level less the substrate's valence edge.", "work_of_separation_J_per_m2": "The energy to part the interface into two relaxed slabs, with the film still strained.", "shortest_distance_across_A": "The shortest distance between an atom of the substrate and one of the film.", "interface_dipole_eV": "How far joining raises the film's levels against the substrate's, from where a common vacuum level puts them.", "standard_errors": "Rough allowances for tied endings, a field in a slab, charge in r²SCAN's bands or a semimetal's gap on the k-mesh. They aren't statistical, and leave out the method's own error."}, "search": ["the learned potential PET-MAD, with D3's dispersion, relaxed 48 placings of 3 pairs of endings, and has a work of separation of 1.66 J/m² for this one", "GeTe ends, before relaxing and in one cell of its face, in GeTe, GeTe at 2.1 Å", "PdGa ends, before relaxing and in one cell of its face, in PdGa, Pd₂ at 0.9 Å, PdGa at 1.7 Å, Ga at 2.4 Å", "PdGa is chiral, and the search may have laid it in either hand"], "other_endings": ["in the same DFT with PdGa ending in Ga, PdGa at 0.6 Å, Pd₂ at 1.5 Å, PdGa at 2.4 Å, which ranks 0.34 J/m² behind: electron barrier 0.65 eV, hole barrier −0.05 eV, dipole +0.07 eV and work of separation 1.11 J/m², with a bare work function of 4.80 eV for PdGa and Pd–Ge nearest across (its joined cell's furthest atom, of Ge, moved 0.77 Å; less sure, for charge in r²SCAN's own bands, a negative barrier and the start of a reaction or of mixing)", "in the same DFT with PdGa ending in Ga, Ga at 0.4 Å, PdGa at 1.1 Å, Pd₂ at 2.0 Å, which ranks 0.51 J/m² behind: electron barrier 0.54 eV, hole barrier 0.06 eV, dipole −0.17 eV and work of separation 1.03 J/m², with a bare work function of 4.45 eV for PdGa and Ga–Ge nearest across (its joined cell's furthest atom, of Ge, moved 1.38 Å; less sure, for a rearranged joined cell and the start of a reaction or of mixing)"], "bonding": "shortest distance across 2.45 Å (Pd–Ge, the film's atom first); contacts within 1.17 times their covalent radii and 0.7 Å of both atoms' shortest: Pd–Ge 9.6 per nm² at 2.45–2.86 Å, Ga–Ge 1.0 per nm² at 2.64 Å, Pd–Te 7.7 per nm² at 2.65–3.01 Å, Ga–Te 2.9 per nm² at 2.74–2.76 Å", "structure": {"cell_A": [[8.639, 0.0, 0.0], [0.562, 12.004, 0.0], [0.0, 0.0, 50.4]], "symbols": "Ge Te Ge Te Ge Te Ge Te Ge Te Ge Te Ge Te Ge Te Ge Te Ge Te Ge Te Ge Te Ge Te Ge Te Ge Te Ge Te Ge Te Ge Te Ge Te Ge Te Ge Te Ge Te Ge Te Ge Te Ge Te Ge Te Ge Te Ge Te Ge Te Ge Te Ge Te Ge Te Ge Te Ge Te Ge Te Ge Te Ge Te Ge Te Ge Te Ge Te Ge Te Ge Te Ge Te Ge Te Ga Ga Pd Ga Pd Pd Pd Ga Ga Ga Pd Ga Pd Pd Pd Ga Ga Ga Pd Ga Pd Pd Pd Ga Ga Ga Pd Ga Pd Pd Pd Ga Ga Ga Pd Ga Pd Pd Pd Ga Ga Ga Pd Ga Pd Pd Pd Ga Ga Ga Pd Ga Pd Pd Pd Ga Ga Ga Pd Ga Pd Pd Pd Ga Ga Ga Pd Ga Pd Pd Pd Ga Ga Ga Pd Ga Pd Pd Pd Ga Ga Ga Pd Ga Pd Pd Pd Ga Ga Ga Pd Ga Pd Pd Pd Ga", "substrate_atoms": 88, "positions_from_the_learned_potential_A": [[4.3, 6.07, 7.71], [4.1, 2.76, 7.45], [2.08, 2.94, 9.33], [2.08, 5.78, 9.52], [4.51, 6.08, 11.79], [4.14, 2.79, 11.71], [2.28, 2.99, 13.78], [2.13, 5.79, 13.78], [4.58, 5.99, 15.86], [4.15, 2.79, 15.86], [2.28, 2.99, 17.95], [2.13, 5.79, 17.95], [4.58, 5.99, 20.04], [4.15, 2.79, 20.04], [2.28, 2.99, 22.13], [2.13, 5.79, 22.13], [4.58, 6.01, 24.3], [4.15, 2.8, 24.24], [2.19, 3.12, 26.18], [2.12, 5.86, 26.31], [6.13, 6.19, 29.48], [4.13, 3.01, 28.13], [4.02, 0.07, 7.71], [4.39, 8.76, 7.45], [2.36, 8.94, 9.33], [2.36, 11.78, 9.52], [4.23, 0.08, 11.79], [4.42, 8.8, 11.71], [2.56, 8.99, 13.78], [2.41, 11.8, 13.78], [4.86, 11.99, 15.86], [4.43, 8.8, 15.86], [2.56, 8.99, 17.95], [2.41, 11.8, 17.95], [4.86, 11.99, 20.04], [4.43, 8.8, 20.04], [2.56, 8.99, 22.13], [2.41, 11.8, 22.13], [4.75, 11.95, 24.41], [4.47, 8.82, 24.24], [2.5, 9.11, 26.3], [2.43, 11.85, 26.29], [3.24, 0.46, 28.84], [4.43, 8.83, 28.25], [8.62, 6.07, 7.71], [8.42, 2.76, 7.45], [6.4, 2.94, 9.33], [6.4, 5.78, 9.52], [8.83, 6.08, 11.79], [8.46, 2.79, 11.71], [6.6, 2.99, 13.78], [6.45, 5.79, 13.78], [8.9, 5.99, 15.86], [8.47, 2.79, 15.86], [6.6, 2.99, 17.95], [6.45, 5.79, 17.95], [8.9, 5.99, 20.04], [8.47, 2.79, 20.04], [6.6, 2.99, 22.13], [6.45, 5.79, 22.13], [8.78, 5.99, 24.35], [8.44, 2.8, 24.21], [6.52, 3.03, 26.29], [6.5, 5.8, 26.32], [0.37, 6.08, 28.56], [7.86, 2.85, 28.9], [8.34, 0.07, 7.71], [8.71, 8.76, 7.45], [6.68, 8.94, 9.33], [6.68, 11.78, 9.52], [8.55, 0.08, 11.79], [8.74, 8.8, 11.71], [6.88, 8.99, 13.78], [6.73, 11.8, 13.78], [9.18, 11.99, 15.86], [8.75, 8.8, 15.86], [6.88, 8.99, 17.95], [6.73, 11.8, 17.95], [9.18, 11.99, 20.04], [8.75, 8.8, 20.04], [6.88, 8.99, 22.13], [6.73, 11.8, 22.13], [8.99, 11.99, 24.37], [8.77, 8.8, 24.2], [6.89, 9.03, 26.35], [6.76, 11.81, 26.4], [8.46, 11.62, 29.1], [8.95, 8.82, 28.42], [2.85, 1.73, 42.95], [3.66, 11.13, 42.69], [5.11, 0.84, 42.02], [5.16, 8.71, 41.97], [0.99, 2.33, 41.4], [1.54, 11.39, 41.1], [4.36, 10.65, 40.27], [3.02, 1.07, 40.31], [5.83, 0.16, 39.69], [0.18, 1.17, 39.28], [2.3, 2.83, 38.63], [2.39, 10.81, 38.64], [3.85, 0.4, 37.9], [4.28, 9.39, 37.66], [1.01, 0.64, 36.92], [6.38, 11.07, 36.94], [3.05, 2.18, 36.28], [3.51, 11.2, 35.84], [5.1, 0.82, 35.24], [5.18, 8.81, 35.24], [1.05, 2.42, 34.56], [1.5, 11.42, 34.21], [4.3, 10.61, 33.51], [3.0, 1.05, 33.63], [5.83, 0.19, 32.91], [0.15, 1.24, 32.45], [2.35, 2.85, 31.99], [2.31, 10.86, 31.61], [3.81, 0.42, 31.24], [4.23, 9.42, 30.89], [1.1, 0.88, 30.15], [6.18, 11.04, 30.24], [5.92, 5.73, 42.95], [6.16, 3.12, 42.69], [8.18, 4.84, 42.02], [7.66, 0.71, 41.97], [4.06, 6.33, 41.4], [4.05, 3.38, 41.1], [6.86, 2.65, 40.27], [6.09, 5.07, 40.31], [0.25, 4.16, 39.69], [3.25, 5.18, 39.28], [5.36, 6.83, 38.63], [4.89, 2.81, 38.64], [6.92, 4.4, 37.9], [6.78, 1.39, 37.66], [4.08, 4.64, 36.92], [0.25, 3.07, 36.94], [6.12, 6.19, 36.28], [6.01, 3.19, 35.84], [8.16, 4.83, 35.19], [7.69, 0.82, 35.23], [4.15, 6.42, 34.54], [4.03, 3.4, 34.26], [6.84, 2.64, 33.5], [6.11, 5.06, 33.51], [0.25, 4.17, 32.77], [3.26, 5.2, 32.52], [5.34, 6.81, 31.86], [4.9, 2.83, 31.7], [6.93, 4.38, 31.08], [6.75, 1.32, 30.87], [4.12, 4.81, 30.17], [1.84, 3.3, 29.65], [8.99, 9.73, 42.95], [0.59, 7.12, 42.69], [2.61, 8.84, 42.02], [2.09, 4.71, 41.97], [7.12, 10.34, 41.4], [7.12, 7.38, 41.1], [1.29, 6.65, 40.27], [0.51, 9.08, 40.31], [3.32, 8.16, 39.69], [6.31, 9.18, 39.28], [8.43, 10.83, 38.63], [7.96, 6.81, 38.64], [1.35, 8.4, 37.9], [1.21, 5.39, 37.66], [7.15, 8.64, 36.92], [3.32, 7.07, 36.94], [0.54, 10.19, 36.28], [0.44, 7.19, 35.84], [2.57, 8.83, 35.22], [2.12, 4.82, 35.23], [7.21, 10.39, 34.53], [7.09, 7.39, 34.23], [1.27, 6.65, 33.51], [0.53, 9.1, 33.5], [3.26, 8.2, 32.85], [6.25, 9.17, 32.52], [8.41, 10.85, 31.8], [7.99, 6.81, 31.77], [1.29, 8.45, 31.08], [1.32, 5.5, 30.8], [6.95, 8.58, 30.2], [3.23, 7.15, 30.07]], "relaxed_positions_A": [[4.3, 6.07, 7.71], [4.1, 2.76, 7.45], [2.08, 2.94, 9.33], [2.08, 5.78, 9.52], [4.51, 6.08, 11.79], [4.14, 2.79, 11.71], [2.28, 2.99, 13.78], [2.13, 5.79, 13.78], [4.58, 5.99, 15.86], [4.15, 2.79, 15.86], [2.28, 2.99, 17.95], [2.13, 5.79, 17.95], [4.58, 5.99, 20.04], [4.15, 2.79, 20.04], [2.28, 2.99, 22.13], [2.13, 5.79, 22.13], [4.6, 5.99, 24.25], [4.17, 2.81, 24.21], [2.2, 3.1, 26.13], [2.09, 5.86, 26.3], [6.2, 6.13, 29.49], [4.08, 3.0, 28.12], [4.02, 0.07, 7.71], [4.39, 8.76, 7.45], [2.36, 8.94, 9.33], [2.36, 11.78, 9.52], [4.23, 0.08, 11.79], [4.42, 8.8, 11.71], [2.56, 8.99, 13.78], [2.41, 11.8, 13.78], [4.86, 11.99, 15.86], [4.43, 8.8, 15.86], [2.56, 8.99, 17.95], [2.41, 11.8, 17.95], [4.86, 11.99, 20.04], [4.43, 8.8, 20.04], [2.56, 8.99, 22.13], [2.41, 11.8, 22.13], [4.77, 11.94, 24.37], [4.47, 8.81, 24.23], [2.57, 9.11, 26.28], [2.43, 11.86, 26.29], [3.21, 0.46, 28.87], [4.51, 8.63, 28.29], [8.62, 6.07, 7.71], [8.42, 2.76, 7.45], [6.4, 2.94, 9.33], [6.4, 5.78, 9.52], [8.83, 6.08, 11.79], [8.46, 2.79, 11.71], [6.6, 2.99, 13.78], [6.45, 5.79, 13.78], [8.9, 5.99, 15.86], [8.47, 2.79, 15.86], [6.6, 2.99, 17.95], [6.45, 5.79, 17.95], [8.9, 5.99, 20.04], [8.47, 2.79, 20.04], [6.6, 2.99, 22.13], [6.45, 5.79, 22.13], [8.79, 6.01, 24.33], [8.45, 2.79, 24.19], [6.51, 3.03, 26.2], [6.48, 5.78, 26.3], [0.38, 6.14, 28.58], [7.89, 2.77, 28.84], [8.34, 0.07, 7.71], [8.71, 8.76, 7.45], [6.68, 8.94, 9.33], [6.68, 11.78, 9.52], [8.55, 0.08, 11.79], [8.74, 8.8, 11.71], [6.88, 8.99, 13.78], [6.73, 11.8, 13.78], [9.18, 11.99, 15.86], [8.75, 8.8, 15.86], [6.88, 8.99, 17.95], [6.73, 11.8, 17.95], [9.18, 11.99, 20.04], [8.75, 8.8, 20.04], [6.88, 8.99, 22.13], [6.73, 11.8, 22.13], [9.03, 11.99, 24.31], [8.8, 8.82, 24.2], [6.93, 9.06, 26.3], [6.72, 11.8, 26.39], [8.45, 11.73, 29.07], [8.91, 8.84, 28.41], [2.86, 1.76, 42.96], [3.67, 11.16, 42.7], [5.12, 0.87, 42.03], [5.16, 8.74, 41.98], [1.0, 2.36, 41.4], [1.55, 11.42, 41.11], [4.37, 10.68, 40.28], [3.03, 1.1, 40.32], [5.83, 0.19, 39.7], [0.19, 1.21, 39.29], [2.3, 2.86, 38.64], [2.4, 10.84, 38.65], [3.86, 0.43, 37.91], [4.28, 9.43, 37.67], [1.02, 0.67, 36.93], [6.39, 11.1, 36.95], [3.06, 2.22, 36.28], [3.52, 11.23, 35.85], [5.12, 0.85, 35.25], [5.19, 8.83, 35.24], [1.05, 2.4, 34.56], [1.5, 11.42, 34.22], [4.31, 10.64, 33.49], [3.0, 1.07, 33.65], [5.85, 0.2, 32.94], [0.14, 1.25, 32.49], [2.35, 2.87, 32.01], [2.34, 10.84, 31.68], [3.82, 0.43, 31.26], [4.22, 9.4, 30.88], [1.1, 0.86, 30.21], [6.18, 11.06, 30.25], [5.93, 5.76, 42.96], [6.17, 3.16, 42.7], [8.18, 4.87, 42.03], [7.67, 0.74, 41.98], [4.06, 6.37, 41.4], [4.06, 3.41, 41.11], [6.87, 2.68, 40.28], [6.09, 5.11, 40.32], [0.26, 4.19, 39.7], [3.25, 5.21, 39.29], [5.37, 6.86, 38.64], [4.9, 2.84, 38.65], [6.93, 4.43, 37.91], [6.79, 1.42, 37.67], [4.09, 4.67, 36.93], [0.26, 3.1, 36.95], [6.12, 6.22, 36.28], [6.02, 3.22, 35.85], [8.2, 4.86, 35.22], [7.7, 0.82, 35.25], [4.15, 6.41, 34.54], [4.03, 3.41, 34.27], [6.84, 2.66, 33.52], [6.13, 5.08, 33.53], [0.24, 4.19, 32.82], [3.26, 5.22, 32.53], [5.37, 6.81, 31.83], [4.9, 2.81, 31.77], [6.93, 4.34, 31.09], [6.75, 1.33, 30.88], [4.1, 4.77, 30.18], [1.83, 3.27, 29.67], [8.99, 9.76, 42.96], [0.6, 7.16, 42.7], [2.61, 8.87, 42.03], [2.1, 4.74, 41.98], [7.13, 10.37, 41.4], [7.12, 7.42, 41.11], [1.3, 6.68, 40.28], [0.52, 9.11, 40.32], [3.33, 8.19, 39.7], [6.32, 9.21, 39.29], [8.44, 10.86, 38.64], [7.97, 6.84, 38.65], [1.35, 8.43, 37.91], [1.22, 5.42, 37.67], [7.15, 8.67, 36.93], [3.32, 7.1, 36.95], [0.55, 10.22, 36.28], [0.45, 7.23, 35.85], [2.6, 8.86, 35.23], [2.13, 4.84, 35.23], [7.2, 10.38, 34.52], [7.08, 7.41, 34.23], [1.26, 6.67, 33.49], [0.53, 9.11, 33.53], [3.28, 8.19, 32.88], [6.27, 9.19, 32.48], [8.44, 10.85, 31.8], [7.99, 6.83, 31.78], [1.28, 8.44, 31.09], [1.29, 5.46, 30.81], [6.9, 8.58, 30.12], [3.19, 7.11, 30.15]], "largest_force_eV_per_A": 0.033}, "notes_on_the_results": {"warnings": ["The Fermi level has reached r²SCAN's own valence band, whose carriers hold it back, so the barriers are less sure. The edges are read just behind the relaxed atoms.", "A negative barrier's size isn't reliable, since the edges were corrected after the charge had settled, and the k-mesh misses the band's extremum. It means that there is little or no barrier, and that the other is about the gap.", "The joined cell has rearranged, moving an atom of Ge in GeTe by 2.0 Å and an atom of Ga in PdGa by 1.6 Å, and another search could end elsewhere.", "The crystals have begun to react or mix, and the values include that. These atoms have lost at least half of their shortest bonds to their own crystal, and are bonded to the other: 1 Ge of GeTe (from Te to Pd).", "The comparison with measurements had no search of the whole zone, and took every spin–orbit shift from r²SCAN, so it doesn't test how the edges of GeTe are found here."]}, "run_times": ["structure search with the learned potential PET-MAD and D3 (184 atoms): 524 s on 16 vCPUs (AMD EPYC).", "r²SCAN+rVV10 potentials and edges of a bulk crystal in our DFT code (2 atoms): 11 s on 16 vCPUs (AMD EPYC).", "HSE06 band edges of a bulk crystal in our DFT code (2 atoms): 11 s on 16 vCPUs (AMD EPYC).", "r²SCAN+rVV10 relaxation of a slab in our DFT code, 7 runs (88 to 184 atoms): 90 to 1,742 s each on 16 vCPUs (AMD EPYC, Intel Xeon).", "r²SCAN+rVV10 single point of a slab in our DFT code, 3 runs (184 atoms): 435 to 560 s each on 60 vCPUs (Intel Xeon).", "r²SCAN+rVV10 single point of a slab in our DFT code, 4 runs (88 to 96 atoms): 187 to 1,263 s each on 16 vCPUs (AMD EPYC, Intel Xeon).", "HSE06 band edges of GeTe, at listed points and over the zone, in our DFT code (2 atoms): 11 s on 16 vCPUs (AMD EPYC).", "HSE06 band edges of GeTe over the zone, without and with spin–orbit coupling, each started from r²SCAN, in our DFT code (2 atoms): 110 s on 16 vCPUs (Intel Xeon)."]}